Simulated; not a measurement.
{"series": "Selective deposition: HfCl₄ [hafnium tetrachloride] on a layer of each inhibitor on amorphous Ta₂O₅ with 4.7 OH per nm²", "what_changes": "the inhibitor", "about": "These values are gathered from the members' own records, and the series may have further members that aren't given here. A pair of members is compared in the methods that have both. The methods disagree on it if two put it in opposite orders, each by more than any stated margin, and it's otherwise too close to tell if one is within that margin. Signs are counted likewise. A percentage is null where the mean size is within the margin. Agreement between methods doesn't show that they're right.", "quantities": [{"quantity": "the whole precursor's adsorption energy on the full layer, in eV", "methods_and_checks": ["Plane-wave PAW DFT on slabs in the DFT code. Learned potentials proposed the structures, r²SCAN+rVV10 converged them, and any other method is a single point on those. Energies have no zero-point terms. Each member has the fastest of its searched reactions, by transition-state theory at 250 °C and 10 Pa, so the sort can change along the series. A product can fall back until its by-product leaves, or until a further step uses it up, which is assumed to take a second. An H atom that splits off an arriving molecule on a metal is assumed not to return. The layer is one packing in a small periodic cell, on an ideal slab, and a missing molecule repeats in every cell. A real layer has a range of gaps, and boundaries and dirt, and can spread aside to make room. A co-reactant can also change it, as by hydrolysing a silane's remaining ligands. So these numbers don't say whether a real film grows. No barrier in a layer has been checked against a measurement. Forty cases on layers were searched again, from another seed and with twice the effort. In r²SCAN+rVV10, 76 bound states moved by 0.06 eV on average (5% of the binding), and three were lower by 0.2 to 0.9 eV. 126 reactions' tops moved by 0.15 eV (13% of their mean distance from the gas's level): 12 were lower by 0.2 to 1.3 eV, and 14 higher by 0.2 to 1.0. So the fastest rate at 250 °C moved over a hundredfold on 17 of 75 faces. Both searches share their potentials and their rules for sites, and can miss the same path. These are calculated steps on ideal slabs, and no forecast of whether or where a film grows, even where the methods agree. A rule that we built on such steps called 22 of 50 published cases of selective deposition rightly (44%), where always saying “no selectivity” gets 25."], "members": [{"member": "AcOH [acetic acid]", "r²SCAN+rVV10": -1.78, "rev-vdW-DF2": -1.53, "optB88-vdW": -1.81, "HSE06-D3(BJ)": -1.96, "ωB97M-V": -1.89}, {"member": "BuPO₃H₂ [butylphosphonic acid]", "r²SCAN+rVV10": -0.5, "rev-vdW-DF2": -0.43, "optB88-vdW": -0.66, "HSE06-D3(BJ)": -0.58, "ωB97M-V": -0.57}, {"member": "BuSH [butanethiol]", "r²SCAN+rVV10": -1.55, "rev-vdW-DF2": -1.17, "optB88-vdW": -1.43, "HSE06-D3(BJ)": -1.67, "ωB97M-V": -1.71}, {"member": "EtOH [ethanol]", "r²SCAN+rVV10": -0.44, "rev-vdW-DF2": -0.38, "optB88-vdW": -0.58, "HSE06-D3(BJ)": -0.57, "ωB97M-V": -0.49}, {"member": "Hacac [acetylacetone (enol)]", "r²SCAN+rVV10": -1.88, "rev-vdW-DF2": -1.51, "optB88-vdW": -1.79, "HSE06-D3(BJ)": -1.87, "ωB97M-V": -2.01}, {"member": "Si(nPr)(OMe)₃ [trimethoxy(propyl)silane]", "r²SCAN+rVV10": -1.43, "rev-vdW-DF2": -1.26, "optB88-vdW": -1.49, "HSE06-D3(BJ)": -1.64, "ωB97M-V": -1.49}, {"member": "SiMe₂(NMe₂)₂ [bis(dimethylamino)dimethylsilane]", "r²SCAN+rVV10": -0.44, "rev-vdW-DF2": -0.39, "optB88-vdW": -0.59, "HSE06-D3(BJ)": -0.53, "ωB97M-V": -0.49}, {"member": "SiMe₃(NMe₂) [(dimethylamino)trimethylsilane]", "r²SCAN+rVV10": -0.41, "rev-vdW-DF2": -0.4, "optB88-vdW": -0.6, "HSE06-D3(BJ)": -0.57, "ωB97M-V": -0.48}, {"member": "aniline", "r²SCAN+rVV10": -0.62, "rev-vdW-DF2": -0.51, "optB88-vdW": -0.7, "HSE06-D3(BJ)": -0.73, "ωB97M-V": -0.67}, {"member": "hexyne [3-hexyne]", "r²SCAN+rVV10": -0.38, "rev-vdW-DF2": -0.29, "optB88-vdW": -0.49, "HSE06-D3(BJ)": -0.44}], "agreement": {"margin": 0.1, "all methods": {"on_each_member's_sign": {"agree": 10, "disagree": 0}, "on_each_pair's_order": {"agree": 32, "disagree": 0, "too_close_to_tell": 13}}, "rev-vdW-DF2 against r²SCAN+rVV10": {"on_each_member's_sign": {"agree": 10, "disagree": 0}, "on_each_pair's_order": {"agree": 33, "disagree": 0, "too_close_to_tell": 12}, "mean_difference": 0.156, "mean_absolute_difference_as_percent_of_the_mean_size": 16.5, "mean_absolute_difference_in_changes_between_members_as_percent_of_their_mean_size": 21.6}, "optB88-vdW against r²SCAN+rVV10": {"on_each_member's_sign": {"agree": 10, "disagree": 0}, "on_each_pair's_order": {"agree": 32, "disagree": 0, "too_close_to_tell": 13}, "mean_difference": -0.071, "mean_absolute_difference_as_percent_of_the_mean_size": 12.0, "mean_absolute_difference_in_changes_between_members_as_percent_of_their_mean_size": 17.1}, "HSE06-D3(BJ) against r²SCAN+rVV10": {"on_each_member's_sign": {"agree": 10, "disagree": 0}, "on_each_pair's_order": {"agree": 34, "disagree": 0, "too_close_to_tell": 11}, "mean_difference": -0.113, "mean_absolute_difference_as_percent_of_the_mean_size": 12.2, "mean_absolute_difference_in_changes_between_members_as_percent_of_their_mean_size": 10.6}, "ωB97M-V against r²SCAN+rVV10": {"on_each_member's_sign": {"agree": 9, "disagree": 0}, "on_each_pair's_order": {"agree": 28, "disagree": 0, "too_close_to_tell": 8}, "mean_difference": -0.0833, "mean_absolute_difference_as_percent_of_the_mean_size": 8.3, "mean_absolute_difference_in_changes_between_members_as_percent_of_their_mean_size": 6.2}}}, {"quantity": "the energy of the fastest reaction's top on the full layer, from the reactants, in eV"}, {"quantity": "the whole precursor's adsorption energy on the layer with one molecule missing, in eV", "methods_and_checks": ["Plane-wave PAW DFT on slabs in the DFT code. Learned potentials proposed the structures, r²SCAN+rVV10 converged them, and any other method is a single point on those. Energies have no zero-point terms. Each member has the fastest of its searched reactions, by transition-state theory at 250 °C and 10 Pa, so the sort can change along the series. A product can fall back until its by-product leaves, or until a further step uses it up, which is assumed to take a second. An H atom that splits off an arriving molecule on a metal is assumed not to return. The layer is one packing in a small periodic cell, on an ideal slab, and a missing molecule repeats in every cell. A real layer has a range of gaps, and boundaries and dirt, and can spread aside to make room. A co-reactant can also change it, as by hydrolysing a silane's remaining ligands. So these numbers don't say whether a real film grows. No barrier in a layer has been checked against a measurement. Forty cases on layers were searched again, from another seed and with twice the effort. In r²SCAN+rVV10, 76 bound states moved by 0.06 eV on average (5% of the binding), and three were lower by 0.2 to 0.9 eV. 126 reactions' tops moved by 0.15 eV (13% of their mean distance from the gas's level): 12 were lower by 0.2 to 1.3 eV, and 14 higher by 0.2 to 1.0. So the fastest rate at 250 °C moved over a hundredfold on 17 of 75 faces. Both searches share their potentials and their rules for sites, and can miss the same path. These are calculated steps on ideal slabs, and no forecast of whether or where a film grows, even where the methods agree. A rule that we built on such steps called 22 of 50 published cases of selective deposition rightly (44%), where always saying “no selectivity” gets 25."], "members": [{"member": "AcOH [acetic acid]", "r²SCAN+rVV10": -2.04, "rev-vdW-DF2": -1.7, "optB88-vdW": -1.99, "HSE06-D3(BJ)": -2.15, "ωB97M-V": -2.24}, {"member": "BuPO₃H₂ [butylphosphonic acid]", "r²SCAN+rVV10": -1.67, "rev-vdW-DF2": -1.36, "optB88-vdW": -1.65, "HSE06-D3(BJ)": -1.74, "ωB97M-V": -1.9}, {"member": "BuSH [butanethiol]", "r²SCAN+rVV10": -1.81, "rev-vdW-DF2": -1.57, "optB88-vdW": -1.83, "HSE06-D3(BJ)": -2.05, "ωB97M-V": -1.93}, {"member": "EtOH [ethanol]", "r²SCAN+rVV10": -1.37, "rev-vdW-DF2": -1.02, "optB88-vdW": -1.28, "HSE06-D3(BJ)": -1.41, "ωB97M-V": -1.56}, {"member": "Hacac [acetylacetone (enol)]", "r²SCAN+rVV10": -2.58, "rev-vdW-DF2": -2.24, "optB88-vdW": -2.51, "HSE06-D3(BJ)": -2.72, "ωB97M-V": -2.71}, {"member": "Si(nPr)(OMe)₃ [trimethoxy(propyl)silane]", "r²SCAN+rVV10": -1.85, "rev-vdW-DF2": -1.53, "optB88-vdW": -1.75, "HSE06-D3(BJ)": -1.94, "ωB97M-V": -1.94}, {"member": "SiMe₂(NMe₂)₂ [bis(dimethylamino)dimethylsilane]", "note": "No sound bound state of the whole precursor was found."}, {"member": "SiMe₃(NMe₂) [(dimethylamino)trimethylsilane]", "r²SCAN+rVV10": -0.87, "rev-vdW-DF2": -0.6, "optB88-vdW": -0.83, "HSE06-D3(BJ)": -1.01, "ωB97M-V": -0.98}, {"member": "aniline", "r²SCAN+rVV10": -1.14, "rev-vdW-DF2": -0.85, "optB88-vdW": -1.13, "HSE06-D3(BJ)": -1.25, "ωB97M-V": -1.31}, {"member": "hexyne [3-hexyne]", "r²SCAN+rVV10": -1.61, "rev-vdW-DF2": -1.4, "optB88-vdW": -1.68, "HSE06-D3(BJ)": -1.71, "ωB97M-V": -1.7}], "agreement": {"margin": 0.1, "all methods": {"on_each_member's_sign": {"agree": 9, "disagree": 0}, "on_each_pair's_order": {"agree": 30, "disagree": 0, "too_close_to_tell": 6}}, "rev-vdW-DF2 against r²SCAN+rVV10": {"on_each_member's_sign": {"agree": 9, "disagree": 0}, "on_each_pair's_order": {"agree": 34, "disagree": 0, "too_close_to_tell": 2}, "mean_difference": 0.297, "mean_absolute_difference_as_percent_of_the_mean_size": 17.9, "mean_absolute_difference_in_changes_between_members_as_percent_of_their_mean_size": 9.6}, "optB88-vdW against r²SCAN+rVV10": {"on_each_member's_sign": {"agree": 9, "disagree": 0}, "on_each_pair's_order": {"agree": 32, "disagree": 0, "too_close_to_tell": 4}, "mean_difference": 0.0322, "mean_absolute_difference_as_percent_of_the_mean_size": 3.1, "mean_absolute_difference_in_changes_between_members_as_percent_of_their_mean_size": 10.8}, "HSE06-D3(BJ) against r²SCAN+rVV10": {"on_each_member's_sign": {"agree": 9, "disagree": 0}, "on_each_pair's_order": {"agree": 33, "disagree": 0, "too_close_to_tell": 3}, "mean_difference": -0.116, "mean_absolute_difference_as_percent_of_the_mean_size": 7.0, "mean_absolute_difference_in_changes_between_members_as_percent_of_their_mean_size": 10.5}, "ωB97M-V against r²SCAN+rVV10": {"on_each_member's_sign": {"agree": 9, "disagree": 0}, "on_each_pair's_order": {"agree": 32, "disagree": 0, "too_close_to_tell": 4}, "mean_difference": -0.148, "mean_absolute_difference_as_percent_of_the_mean_size": 8.9, "mean_absolute_difference_in_changes_between_members_as_percent_of_their_mean_size": 10.3}}}, {"quantity": "the energy of the fastest reaction's top on the layer with one molecule missing, from the reactants, in eV"}]}